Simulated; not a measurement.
{"formula": "KAu3Si2", "space_group": "C2/m", "property": "plasma frequency and Fermi velocity", "method": {"name": "r²SCAN", "program": "The DFT code and BoltzTraP2 26.3.1", "known_error": "In our tests on 28 metals, its plasma frequencies missed the measured ones by 13% in the median and were mostly too high, most of all in the magnets Fe and FeSn, at 1.7 and 2.6 times the measured."}, "notes": ["BoltzTraP2 interpolated the bands from 1178 irreducible k-points. The sums over the Fermi surface are at 300 K, without spin–orbit coupling. The plasma frequency is Drude's, unscreened. All electrons are taken to have one mean free path λ, which isn't calculated. Correlations that make electrons heavier are left out."], "caution": "Some of these results are doubtful; see the notes after them.", "structure": {"cell": {"a": 12.52, "b": 4.68, "c": 4.852, "beta": 108.04}, "sites": [["K", "2a", 0, 0, 0], ["Au", "2d", 0, 0.5, 0.5], ["Au", "4i", 0.2459, 0, 0.8297], ["Si", "4i", 0.2972, 0, 0.3827]], "relaxed_in": "r²SCAN", "starting_structure": "a guess, made by putting other elements into another crystal's structure, and relaxing or resizing it with learned potentials"}, "values": {"plasma_frequency_eV": 1.31, "rms_fermi_velocity_1e5_m_per_s": 3.78, "resistivity_times_mean_free_path_1e-16_ohm_m2": 113, "lowest_plasma_frequency_eV": 1.21, "highest_plasma_frequency_eV": 1.43, "resistivity_times_mean_free_path_along_best_axis_1e-16_ohm_m2": 101, "resistivity_times_mean_free_path_along_worst_axis_1e-16_ohm_m2": 125}, "ground_state": {"method": "r²SCAN", "program": "dft", "energy_above_hull_meV_per_atom": 5, "magnetic_order": "none"}, "notes_on_the_results": {"notes": ["The plasma frequency is 1.43 eV along b, 1.29 at 7° from the normal to the ab plane and 1.21 at 7° from a, with a root mean square of 1.31. On their own k-mesh, these sums have 0.10 states per eV and atom at the Fermi level.", "The resistivity times λ is 101 × 10⁻¹⁶ Ω m² along b, 115 at 29° from [101] and 125 at 20° from [10−1], with a harmonic mean of 113.", "In this method it has few carriers, whose number rests on a slight overlap of the bands, so these figures are only rough.", "The remaining notes are on the crystal's structure and ground state.", "Spin–orbit coupling takes the ground state's density of states at the Fermi level from 0.11 to 0.09 per eV per atom."]}, "run_times": {"this_property": ["r²SCAN single point with band energies, 5 runs (6 atoms, 360 k-points): from 4 s (bands at 164 k-points) to 8 s (bands at 1,178 k-points) on 16 vCPUs (AMD EPYC), summing to 29 s.", "BoltzTraP2, band interpolation and Boltzmann transport, 3 runs (6 atoms, 3 bands): from 4 s (164 irreducible k-points) to 9 s (1,178 irreducible k-points) on 4 vCPUs (AMD EPYC), summing to 19 s.", "Together these used 9.0 vCPU-minutes."]}}